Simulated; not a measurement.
{"material": "R-3m LaSb₅O₁₂(10-14) on R3m GeTe(11-20)", "family": "junctions of semiconductors and insulators", "design": {"substrate": "GeTe", "film": "LaSb5O12", "fit": 1}, "method": "One abrupt interface between two stoichiometric slabs in vacuum, at 0 K, with the film strained to the substrate. Indices are on the axes of each space group's standard setting. Each crystal was relaxed beforehand in r²SCAN+rVV10 in VASP. The learned potential PET-MAD ranked its faces and endings, and with D3 chose the arrangement, and but for magnetic metals and some other magnets set the film's thinning and inner displacements and each slab's far face, which DFT holds as they are. r²SCAN+rVV10 in our DFT code (PAW, 480 eV, dipole correction) relaxed up to 6 Å on each side of the interface, and the same atoms of each slab alone, for up to three pairs of endings. The values are those of the pair with the highest work of separation less the cost of its two cuts, which is the potential's less what the bare slabs gain in DFT. Band edges are those of the unstrained bulk crystals in HSE06, plus any spin–orbit shift, lined up by the atoms' potentials in each slab's middle, and followed to the interface along any field there. The spin–orbit shifts of GeTe are HSE06's own, on that build. They're how far the whole zone's edges move, against the mean potential, when the coupling is turned on. The spin–orbit shifts of LaSb₅O₁₂ are from r²SCAN in VASP.", "check_against_measurements": {"summary": "The valence offsets were compared with published measurements on 103 pairs, whatever face was measured, and the conduction offsets on 40, many of them derived from measured gaps. They were 0.91 and 0.93 eV off (root mean square). Half of the valence offsets were within 0.38 eV, but 19 missed by over 1 eV, and the worst by 3.9 eV. Sorted afterwards, those with a face that is said to be made neutral by a partly filled plane, or with a warning of a field, did no better than predicting no change, and those with a gap of over 6 eV were about 1.2 eV off. The work and the dipole are unchecked. About a fifth of the library was added after this comparison: most of its magnets, ordered alloys and semimetals, every crystal of over 24 atoms, and those with Pr, Nd or a noble gas.", "properties": {"valence offset": {"bar": "missed, with a mean error in a change of 0.92 eV, against a bar of 0.35 and 1.76 for predicting no change", "least_change_taken_as_resolved": "0.95 eV"}, "conduction offset": {"bar": "missed, with a mean error in a change of 0.70 eV, against a bar of 0.35 and 1.42 for predicting no change", "least_change_taken_as_resolved": "0.95 eV"}}}, "known_limit": "Our DFT code often warns that a k-mesh, which is shifted off Γ, lacks the crystal's symmetry. For 107 bulk crystals with that warning, the HSE06 gaps were within 0.1 eV of VASP's. Its effect on the slabs is untested.", "warnings": ["Nothing tests how far the two crystals would react in time, or whether this interface could be grown. Other faces, endings or oxygen contents can give very different values."], "caution": "Some of these results are doubtful; see the notes after them.", "substrate": {"formula": "GeTe", "space_group": "R3m", "lattice_lengths_A": [4.177, 4.177, 10.751], "face": "(11-20)", "cells_in_the_ending": 1, "outer_planes_before_relaxing": "GeTe, GeTe at 2.1 Å", "on_the_relaxed_bare_face": "each element's outermost atom lies at a depth of 0.0 Å for Te and 0.2 Å for Ge", "hse06_gap_eV": 0.6, "r2scan_rvv10_gap_without_spin_orbit_coupling_eV": 0.55, "spin_orbit_coupling_included": true, "bare_ionisation_energy_eV": 4.65, "bare_electron_affinity_eV": 4.05}, "film": {"formula": "LaSb5O12", "space_group": "R-3m", "lattice_lengths_A": [7.285, 7.285, 16.403], "face": "(10-14)", "cells_in_the_ending": 1, "outer_planes_before_relaxing": "O, Sb at 0.7 Å, SbO₃ at 1.2 Å, LaSbO₄ at 2.5 Å (the cut goes through a plane of O₃, and leaves it partly filled, with O)", "on_the_relaxed_bare_face": "each element's outermost atom lies at a depth of 0.0 Å for O, 0.4 Å for Sb and 1.8 Å for La", "note": "The lattice lengths are the unstrained crystal's, and the bare levels the strained film's.", "hse06_gap_eV": 4.7, "r2scan_rvv10_gap_without_spin_orbit_coupling_eV": 3.91, "spin_orbit_coupling_included": true, "bare_ionisation_energy_eV": 7.84, "bare_electron_affinity_eV": 3.14}, "fit": "1 cell of LaSb₅O₁₂(10-14) on 3 of GeTe(11-20), with [1-210] along [1-102], in 77.8 Å² and 174 atoms; the film is strained by +4.9% and +1.5% in the plane and −2.1% along its normal", "values": {"valence_offset_eV": -3.63, "conduction_offset_eV": 0.48, "work_of_separation_J_per_m2": 0.66, "shortest_distance_across_A": 1.78, "interface_dipole_eV": -0.44, "alignment": "straddling (type I), with the lower conduction edge in GeTe and the higher valence edge in GeTe"}, "standard_errors": {}, "definitions": {"valence_offset_eV": "The film's valence edge less the substrate's.", "conduction_offset_eV": "The film's conduction edge less the substrate's.", "work_of_separation_J_per_m2": "The energy to part the interface into two relaxed slabs, with the film still strained.", "shortest_distance_across_A": "The shortest distance between an atom of the substrate and one of the film.", "interface_dipole_eV": "How far joining raises the film's levels against the substrate's, from where a common vacuum level puts them."}, "search": ["the learned potential PET-MAD, with D3's dispersion, relaxed 32 placings, and has a work of separation of 0.84 J/m² for this one", "GeTe ends, before relaxing and in one cell of its face, in GeTe, GeTe at 2.1 Å", "LaSb₅O₁₂ ends, before relaxing and in one cell of its face, in O, Sb at 0.7 Å, SbO₃ at 1.2 Å, LaSbO₄ at 2.5 Å (the cut goes through a plane of O₃, and leaves it partly filled, with O)"], "other_endings": [], "bonding": "shortest distance across 1.78 Å (O–Ge, the film's atom first); contacts within 1.17 times their covalent radii and 0.7 Å of both atoms' shortest: O–Ge 3.9 per nm² at 1.78–1.97 Å", "structure": {"cell_A": [[4.6, 6.002, 0.0], [-8.358, 6.002, 0.0], [0.0, 0.0, 57.6]], "symbols": "Ge Te Ge Te Ge Te Ge Te Ge Te Ge Te Ge Te Ge Te Ge Te Ge Te Ge Te Ge Te Ge Te Ge Te Ge Te Ge Te Ge Te Ge Te Ge Te Ge Te Ge Te Ge Te Ge Te Ge Te Ge Te Ge Te Ge Te Ge Te Ge Te Ge Te Ge Te Ge Te Ge Te O Sb Sb O O O O O La Sb O O O O O O Sb Sb Sb Sb O O O O O O La Sb O O O O O O Sb Sb Sb Sb O O O O O O La Sb O O O O O O Sb Sb Sb Sb O O O O O O La Sb O O O O O O Sb Sb Sb Sb O O O O O O La Sb O O O O O O Sb Sb Sb Sb O O O O O O La Sb O O O O O Sb Sb O", "substrate_atoms": 66, "positions_from_the_learned_potential_A": [[-4.34, 6.07, 6.83], [0.07, 8.76, 6.56], [-1.96, 8.94, 8.44], [-6.56, 5.78, 8.64], [-4.13, 6.08, 10.91], [0.1, 8.8, 10.83], [-1.76, 8.99, 12.89], [-6.51, 5.79, 12.89], [-4.06, 5.99, 14.98], [0.11, 8.8, 14.98], [-1.76, 8.99, 17.07], [-6.51, 5.79, 17.07], [-4.06, 5.99, 19.16], [0.11, 8.8, 19.16], [-1.76, 8.99, 21.25], [-6.51, 5.79, 21.25], [-4.05, 6.1, 23.39], [0.15, 8.82, 23.24], [-1.8, 9.02, 25.58], [-6.59, 5.91, 25.44], [-3.23, 6.09, 29.2], [0.16, 9.07, 27.53], [4.3, 6.07, 6.83], [-4.25, 8.76, 6.56], [2.08, 2.94, 8.44], [2.08, 5.78, 8.64], [-0.09, 0.08, 10.91], [-4.22, 8.8, 10.83], [2.28, 2.99, 12.89], [2.13, 5.79, 12.89], [4.58, 5.99, 14.98], [-4.21, 8.8, 14.98], [2.28, 2.99, 17.07], [2.13, 5.79, 17.07], [4.58, 5.99, 19.16], [-4.21, 8.8, 19.16], [2.28, 2.99, 21.25], [2.13, 5.79, 21.25], [-0.05, 0.07, 23.34], [-4.19, 8.84, 23.26], [2.01, 3.01, 25.73], [2.12, 5.92, 25.46], [4.29, 5.83, 27.24], [-4.07, 9.01, 27.33], [-0.02, 6.07, 6.83], [-0.21, 2.76, 6.56], [-2.24, 2.94, 8.44], [-2.24, 5.78, 8.64], [0.19, 6.08, 10.91], [-0.18, 2.79, 10.83], [-2.04, 2.99, 12.89], [-2.19, 5.79, 12.89], [0.26, 5.99, 14.98], [-0.17, 2.79, 14.98], [-2.04, 2.99, 17.07], [-2.19, 5.79, 17.07], [0.26, 5.99, 19.16], [-0.17, 2.79, 19.16], [-2.04, 2.99, 21.25], [-2.19, 5.79, 21.25], [0.02, 6.07, 23.41], [-0.11, 2.84, 23.24], [-2.2, 3.15, 25.8], [-2.17, 6.0, 25.38], [0.27, 6.05, 27.58], [-0.17, 3.04, 27.68], [-2.59, 2.2, 51.04], [-2.0, 4.08, 50.7], [-6.47, 5.57, 50.0], [0.37, 0.76, 50.08], [-0.53, 3.45, 49.62], [2.14, 7.39, 49.85], [-5.41, 6.65, 48.75], [-2.71, 10.24, 48.79], [-2.56, 7.68, 48.53], [-0.77, 1.68, 48.78], [-0.41, 8.28, 48.71], [-3.12, 4.64, 49.17], [-4.84, 9.06, 47.75], [3.55, 6.04, 47.63], [0.66, 2.21, 47.5], [-2.04, 2.43, 47.41], [-3.8, 3.41, 47.66], [-3.67, 10.53, 47.05], [-5.9, 7.5, 47.02], [0.18, 5.39, 46.68], [-1.49, 6.51, 46.69], [-2.44, 9.02, 46.48], [-4.08, 6.8, 46.5], [-6.97, 5.89, 46.35], [1.16, 6.53, 45.39], [-0.61, 4.13, 45.36], [-0.78, 1.45, 45.38], [-2.62, 7.42, 45.3], [-6.34, 8.28, 45.26], [-4.6, 10.71, 45.31], [-2.82, 2.92, 44.36], [-2.78, 5.83, 44.17], [-1.1, 8.05, 44.18], [-3.77, 8.27, 43.96], [-5.39, 9.43, 43.96], [-1.57, 4.35, 43.64], [0.73, 7.35, 43.65], [-6.12, 5.26, 43.33], [-7.73, 6.43, 43.33], [-0.36, 2.86, 43.12], [2.55, 6.65, 43.11], [-0.32, 5.77, 42.94], [-5.1, 6.36, 42.02], [-2.29, 9.98, 42.01], [-2.4, 7.27, 41.96], [-0.52, 1.26, 41.96], [0.3, 8.17, 41.91], [-2.5, 4.55, 41.91], [-4.47, 8.76, 40.99], [3.92, 5.67, 40.8], [1.01, 1.89, 40.81], [-1.67, 2.1, 40.59], [-3.28, 3.27, 40.59], [-3.22, 10.18, 40.28], [-5.53, 7.19, 40.28], [0.59, 5.1, 39.96], [-1.02, 6.27, 39.97], [-2.01, 8.7, 39.76], [-3.7, 6.48, 39.75], [-6.57, 5.6, 39.57], [1.61, 6.2, 38.65], [-0.19, 3.82, 38.65], [-0.3, 1.1, 38.6], [-2.17, 7.1, 38.6], [-5.95, 8.01, 38.54], [-4.15, 10.38, 38.54], [-2.37, 2.6, 37.63], [-2.33, 5.51, 37.44], [-0.64, 7.73, 37.45], [-3.32, 7.94, 37.23], [-4.93, 9.11, 37.23], [-1.12, 4.02, 36.91], [1.18, 7.02, 36.92], [-5.66, 4.93, 36.6], [-7.28, 6.1, 36.6], [0.09, 2.53, 36.39], [3.01, 6.32, 36.38], [0.14, 5.44, 36.21], [-4.64, 6.07, 35.31], [-1.85, 9.69, 35.24], [-1.92, 6.96, 35.22], [-0.08, 0.93, 35.26], [0.75, 7.85, 35.16], [-2.06, 4.25, 35.18], [-4.06, 8.49, 34.2], [-4.0, 11.41, 34.02], [-6.9, 7.59, 34.12], [-1.2, 1.85, 33.86], [-2.84, 2.99, 33.9], [-2.79, 9.91, 33.5], [-5.08, 6.87, 33.57], [0.99, 4.77, 32.99], [-0.69, 5.87, 33.05], [-1.65, 8.37, 32.95], [-3.31, 6.16, 33.01], [-6.15, 5.34, 32.83], [2.01, 6.01, 31.73], [0.39, 3.36, 31.79], [0.27, 1.13, 32.02], [-1.86, 6.79, 31.76], [-5.62, 7.68, 31.83], [-3.68, 10.15, 31.73], [-2.25, 5.33, 30.48], [-0.45, 7.42, 30.58], [-3.27, 7.63, 30.43], [-4.78, 9.0, 30.6], [1.48, 7.34, 30.35], [1.48, 5.98, 28.93]], "relaxed_positions_A": [[-4.34, 6.07, 6.83], [0.07, 8.76, 6.56], [-1.96, 8.94, 8.44], [-6.56, 5.78, 8.64], [-4.13, 6.08, 10.91], [0.1, 8.8, 10.83], [-1.76, 8.99, 12.89], [-6.51, 5.79, 12.89], [-4.06, 5.99, 14.98], [0.11, 8.8, 14.98], [-1.76, 8.99, 17.07], [-6.51, 5.79, 17.07], [-4.06, 5.99, 19.16], [0.11, 8.8, 19.16], [-1.76, 8.99, 21.25], [-6.51, 5.79, 21.25], [-4.03, 6.05, 23.38], [0.14, 8.81, 23.26], [-1.75, 8.94, 25.49], [-6.59, 5.85, 25.45], [-3.37, 6.08, 29.21], [0.14, 8.94, 27.46], [4.3, 6.07, 6.83], [-4.25, 8.76, 6.56], [2.08, 2.94, 8.44], [2.08, 5.78, 8.64], [-0.09, 0.08, 10.91], [-4.22, 8.8, 10.83], [2.28, 2.99, 12.89], [2.13, 5.79, 12.89], [4.58, 5.99, 14.98], [-4.21, 8.8, 14.98], [2.28, 2.99, 17.07], [2.13, 5.79, 17.07], [4.58, 5.99, 19.16], [-4.21, 8.8, 19.16], [2.28, 2.99, 21.25], [2.13, 5.79, 21.25], [-0.05, 0.04, 23.3], [-4.23, 8.79, 23.32], [2.0, 2.98, 25.66], [2.15, 5.89, 25.4], [4.28, 5.77, 27.22], [-4.09, 8.98, 27.28], [-0.02, 6.07, 6.83], [-0.21, 2.76, 6.56], [-2.24, 2.94, 8.44], [-2.24, 5.78, 8.64], [0.19, 6.08, 10.91], [-0.18, 2.79, 10.83], [-2.04, 2.99, 12.89], [-2.19, 5.79, 12.89], [0.26, 5.99, 14.98], [-0.17, 2.79, 14.98], [-2.04, 2.99, 17.07], [-2.19, 5.79, 17.07], [0.26, 5.99, 19.16], [-0.17, 2.79, 19.16], [-2.04, 2.99, 21.25], [-2.19, 5.79, 21.25], [0.07, 6.02, 23.28], [-0.16, 2.81, 23.3], [-2.18, 3.1, 25.75], [-2.22, 5.95, 25.42], [0.27, 6.0, 27.46], [-0.18, 3.07, 27.62], [-2.61, 2.26, 50.94], [-2.02, 4.14, 50.6], [-6.5, 5.63, 49.91], [0.34, 0.82, 49.98], [-0.56, 3.5, 49.52], [2.11, 7.44, 49.76], [-5.44, 6.71, 48.65], [-2.73, 10.29, 48.69], [-2.59, 7.73, 48.43], [-0.8, 1.73, 48.69], [-0.44, 8.34, 48.61], [-3.15, 4.7, 49.07], [-4.86, 9.12, 47.65], [3.52, 6.09, 47.53], [0.63, 2.27, 47.4], [-2.07, 2.48, 47.31], [-3.83, 3.47, 47.56], [-3.7, 10.58, 46.95], [-5.92, 7.55, 46.92], [0.15, 5.44, 46.58], [-1.52, 6.56, 46.59], [-2.46, 9.07, 46.39], [-4.11, 6.86, 46.4], [-7.0, 5.95, 46.25], [1.14, 6.58, 45.29], [-0.63, 4.19, 45.26], [-0.8, 1.5, 45.28], [-2.65, 7.48, 45.21], [-6.37, 8.34, 45.16], [-4.63, 10.76, 45.21], [-2.85, 2.98, 44.26], [-2.81, 5.89, 44.07], [-1.13, 8.11, 44.08], [-3.8, 8.32, 43.86], [-5.42, 9.49, 43.86], [-1.6, 4.4, 43.55], [0.7, 7.4, 43.55], [-6.15, 5.32, 43.23], [-7.76, 6.49, 43.23], [-0.39, 2.91, 43.02], [2.52, 6.7, 43.02], [-0.35, 5.82, 42.84], [-5.13, 6.42, 41.92], [-2.32, 10.04, 41.92], [-2.43, 7.32, 41.86], [-0.55, 1.32, 41.86], [0.27, 8.23, 41.81], [-2.53, 4.6, 41.81], [-4.5, 8.82, 40.89], [3.9, 5.73, 40.7], [0.98, 1.94, 40.71], [-1.69, 2.16, 40.5], [-3.31, 3.32, 40.5], [-3.25, 10.24, 40.18], [-5.55, 7.24, 40.18], [0.56, 5.15, 39.87], [-1.05, 6.32, 39.87], [-2.04, 8.75, 39.66], [-3.73, 6.54, 39.65], [-6.6, 5.66, 39.47], [1.58, 6.25, 38.55], [-0.22, 3.88, 38.55], [-0.32, 1.16, 38.5], [-2.2, 7.16, 38.5], [-5.98, 8.07, 38.45], [-4.18, 10.44, 38.45], [-2.39, 2.65, 37.53], [-2.35, 5.56, 37.34], [-0.67, 7.78, 37.35], [-3.34, 8.0, 37.13], [-4.96, 9.16, 37.13], [-1.14, 4.08, 36.82], [1.15, 7.08, 36.82], [-5.69, 4.99, 36.5], [-7.3, 6.16, 36.5], [0.06, 2.59, 36.29], [2.98, 6.38, 36.29], [0.11, 5.5, 36.11], [-4.68, 6.13, 35.22], [-1.88, 9.75, 35.16], [-1.96, 7.01, 35.1], [-0.1, 0.99, 35.16], [0.73, 7.91, 35.07], [-2.09, 4.29, 35.09], [-4.1, 8.55, 34.11], [-4.01, 11.45, 33.94], [-6.92, 7.63, 34.04], [-1.23, 1.89, 33.78], [-2.86, 3.03, 33.8], [-2.81, 9.96, 33.41], [-5.11, 6.92, 33.48], [0.98, 4.82, 32.93], [-0.71, 5.91, 32.98], [-1.68, 8.41, 32.88], [-3.32, 6.23, 32.94], [-6.15, 5.37, 32.76], [1.97, 6.07, 31.67], [0.35, 3.42, 31.74], [0.24, 1.19, 31.89], [-1.87, 6.83, 31.69], [-5.63, 7.73, 31.74], [-3.68, 10.2, 31.64], [-2.27, 5.37, 30.42], [-0.45, 7.48, 30.55], [-3.27, 7.67, 30.37], [-4.78, 9.06, 30.49], [1.46, 7.33, 30.22], [1.41, 5.92, 28.89]], "largest_force_eV_per_A": 0.074}, "notes_on_the_results": {"warnings": ["LaSb₅O₁₂'s bare levels, and so the dipole, are those of its partly filled plane, and may be far from a real surface's. So may the line-up, where the crystals hardly bond.", "The joined cell has next to no gap in r²SCAN, so the offsets depend on how the states there are filled.", "The joined cell has rearranged, moving an atom of Ge in GeTe by 1.8 Å and an atom of O in LaSb₅O₁₂ by 1.2 Å, and another search could end elsewhere.", "The crystals have begun to react or mix, and the values include that. These atoms have lost at least half of their shortest bonds to their own crystal, and are bonded to the other: 1 Ge of GeTe (from Te to O).", "Alone, the slab of LaSb₅O₁₂ has rearranged, moving an atom of Sb by 2.8 Å. Its bare levels are that slab's, and the work is measured against it.", "The comparison with measurements had no search of the whole zone, and took every spin–orbit shift from r²SCAN, so it doesn't test how the edges of GeTe are found here."]}, "run_times": ["structure search with the learned potential PET-MAD and D3 (174 atoms): 874 s on 16 vCPUs (AMD EPYC).", "r²SCAN+rVV10 potentials and edges of a bulk crystal in our DFT code, 2 runs (2 to 18 atoms): 7 to 11 s each on 16 vCPUs (AMD EPYC).", "HSE06 band edges of a bulk crystal in our DFT code, 2 runs (2 to 18 atoms): 11 to 17 s each on 16 vCPUs (AMD EPYC).", "r²SCAN+rVV10 relaxation of a slab in our DFT code, 3 runs (66 to 174 atoms): 52 to 633 s each on 16 vCPUs (AMD EPYC).", "r²SCAN+rVV10 single point of a slab in our DFT code, 3 runs (66 to 174 atoms): 57 to 258 s each on 16 vCPUs (AMD EPYC, Intel Xeon).", "HSE06 band edges of GeTe, at listed points and over the zone, in our DFT code (2 atoms): 11 s on 16 vCPUs (AMD EPYC).", "HSE06 band edges of GeTe over the zone, without and with spin–orbit coupling, each started from r²SCAN, in our DFT code (2 atoms): 110 s on 16 vCPUs (Intel Xeon).", "HSE06 band edges of LaSb₅O₁₂, at listed points and over the zone, in our DFT code (18 atoms): 48 s on 16 vCPUs (Intel Xeon)."]}